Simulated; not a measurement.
{"formula": "Ra3SeS2", "space_group": "P-3m1", "property": "band gap", "method": {"name": "HSE06, without phonons or spin–orbit coupling, but for the values that name the coupling", "program": "dft", "known_error": "In our tests on 150 semiconductors to which it gave 1 to 4 eV, HSE06 missed the measured gap by 0.3 eV on average, and was up to about 1 eV too narrow in ionic ones."}, "notes": ["The change that spin–orbit coupling makes to the gap is from HSE06 made self-consistent with it.", "In our tests on 16 gaps under 4 eV, HSE06 with the coupling was 0.2 eV narrower than measured on average, and it can be 1 eV narrower in an ionic crystal.", "The remaining notes are on the crystal's structure and ground state.", "Nearly all the compounds of Ra from which the hull is built are copies of like elements' compounds, so a missing competing phase is likelier than usual."], "structure": {"cell": {"a": 4.707, "c": 11.534}, "sites": [["Ra", "1a", 0, 0, 0], ["Ra", "2d", "1/3", "2/3", 0.326], ["Se", "1b", 0, 0, 0.5], ["S", "2d", "1/3", "2/3", 0.837]], "relaxed_in": "r²SCAN+rVV10", "starting_structure": "a guess, made by putting other elements into another crystal's structure, with its cell estimated from like compounds, by learned potentials and a fit to DFT's volumes"}, "values": {"band_gap_eV": 3.15, "gap_type": "indirect", "valence_top_at": "Γ", "conduction_bottom_at": "M", "least_direct_gap_eV": 3.2, "least_direct_gap_at": "M", "band_gap_with_spin_orbit_eV": 2.98, "gap_type_with_spin_orbit": "direct, or nearly so", "least_direct_gap_with_spin_orbit_eV": 2.98}, "ground_state": {"method": "r²SCAN+rVV10", "program": "dft", "energy_above_hull_meV_per_atom": 3, "band_gap_eV": 2.59, "band_gap_with_spin_orbit_eV": 2.42, "magnetic_order": "none"}, "run_times": {"this_property": ["HSE06 single point with band energies (6 atoms, 50 k-points, bands at 5 k-points): 54 s on 16 vCPUs (Intel Xeon).", "HSE06 single point (6 atoms, 36 k-points): 7 s on 16 vCPUs (AMD EPYC).", "HSE06+SOC single point (6 atoms, 36 k-points): 4.3 min on 32 vCPUs (Intel Xeon).", "Together these used 2.6 vCPU-hours."]}}